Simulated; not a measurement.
{"series": "Adsorption of HfCl4 on GaN(0001)", "what_changes": "how the surface is ended", "about": "These values are gathered from the members' own records, and the series may have further members that aren't given here. A pair of members is compared in the methods that have both. The methods disagree on it if two put it in opposite orders, each by more than any stated margin, and it's otherwise too close to tell if one is within that margin. Signs are counted likewise. A percentage is null where the mean size is within the margin. Agreement between methods doesn't show that they're right.", "quantities": [{"quantity": "adsorption energy, in eV", "methods_and_checks": ["Plane-wave PAW DFT, with one adsorbate in a periodic slab's cell. A learned potential proposed the poses, r²SCAN+rVV10 relaxed the best, and the other functionals took its lowest structure, which they relaxed again on metals and left as it was elsewhere, so another form may be lower in them. Each value is for the lowest structure found in which the adsorbate stays whole, counted from the clean slab and the free adsorbate, and is negative for binding. A member that reacted in every start, or in effect in its lowest structure, is missing. Reactions weren't searched for and no barrier was calculated, so a member with no remark on a lower product may be only metastable too. Members can also differ in their cell, as each one's coverage shows, and unlike surfaces in their slab's thickness and in how fully they're ended."], "members": [{"member": "GaN(0001), with three Cl for every four top Ga atoms", "note": "1.0 per nm²; Hf bonded to the surface's Cl at 2.64 Å, with 4 Ga–Cl bonds of the slab opened; its class is unchecked against measurements", "r²SCAN+rVV10": -0.47, "rev-vdW-DF2": -0.17, "RPBE-D3": -0.07, "HSE06-D3": -0.73, "ωB97M-V": -0.62}, {"member": "GaN(0001), with three F for every four top Ga atoms", "note": "1.0 per nm²; Hf bonded to the surface's F at 2.07 Å, with 4 Ga–F bonds of the slab opened; its class is unchecked against measurements", "r²SCAN+rVV10": -3.06, "rev-vdW-DF2": -2.46, "RPBE-D3": -2.28, "HSE06-D3": -3.21, "ωB97M-V": -3.12}, {"member": "GaN(0001), with H on three in four of the top Ga atoms", "note": "1.0 per nm²; Hf bonded to the surface's H at 2.03 Å; its class is unchecked against measurements", "r²SCAN+rVV10": -2.17, "rev-vdW-DF2": -1.8, "RPBE-D3": -1.8, "HSE06-D3": -2.46, "ωB97M-V": -2.24}, {"member": "GaN(0001), with NH₂ on three in four of the top Ga atoms and NH₃ on the rest", "note": "1.0 per nm²; Hf bonded to the surface's N at 2.29 Å, hydrogen-bonded; its class is unchecked against measurements", "r²SCAN+rVV10": -1.66, "rev-vdW-DF2": -1.3, "RPBE-D3": -1.31, "HSE06-D3": -1.95, "ωB97M-V": -1.82}, {"member": "GaN(0001), with OH on three in four of the top Ga atoms and H₂O on the rest", "note": "1.0 per nm²; Hf bonded to the surface's O at 2.19 Å, hydrogen-bonded, with 1 O–H bond of the slab opened; counted from a metastable form of the clean slab; its class is unchecked against measurements", "r²SCAN+rVV10": -2.25, "rev-vdW-DF2": -1.8, "RPBE-D3": -1.44, "HSE06-D3": -2.41, "ωB97M-V": -2.4}], "agreement": {"margin": 0.05, "all methods": {"on_each_member's_sign": {"agree": 5, "disagree": 0}, "on_each_pair's_order": {"agree": 9, "disagree": 1}}, "rev-vdW-DF2 against r²SCAN+rVV10": {"on_each_member's_sign": {"agree": 5, "disagree": 0}, "on_each_pair's_order": {"agree": 9, "disagree": 0, "too_close_to_tell": 1}, "mean_difference": 0.416, "mean_absolute_difference_as_percent_of_the_mean_size": 21.6, "mean_absolute_difference_in_changes_between_members_as_percent_of_their_mean_size": 12.0}, "RPBE-D3 against r²SCAN+rVV10": {"on_each_member's_sign": {"agree": 5, "disagree": 0}, "on_each_pair's_order": {"agree": 9, "disagree": 1}, "mean_difference": 0.542, "mean_absolute_difference_as_percent_of_the_mean_size": 28.2, "mean_absolute_difference_in_changes_between_members_as_percent_of_their_mean_size": 23.1}, "HSE06-D3 against r²SCAN+rVV10": {"on_each_member's_sign": {"agree": 5, "disagree": 0}, "on_each_pair's_order": {"agree": 9, "disagree": 0, "too_close_to_tell": 1}, "mean_difference": -0.23, "mean_absolute_difference_as_percent_of_the_mean_size": 12.0, "mean_absolute_difference_in_changes_between_members_as_percent_of_their_mean_size": 7.1}, "ωB97M-V against r²SCAN+rVV10": {"on_each_member's_sign": {"agree": 5, "disagree": 0}, "on_each_pair's_order": {"agree": 10, "disagree": 0}, "mean_difference": -0.118, "mean_absolute_difference_as_percent_of_the_mean_size": 6.1, "mean_absolute_difference_in_changes_between_members_as_percent_of_their_mean_size": 4.9}}}]}